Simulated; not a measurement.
{"material": "Pnma TiSi(110) on Imma Zn₂SnO₄(100) [spinel (110)]", "family": "metals on semiconductors and insulators", "design": {"substrate": "Zn2SnO4", "film": "TiSi", "fit": 1}, "method": "One abrupt interface between two stoichiometric slabs in vacuum, at 0 K, with the film strained to the substrate. Indices are on the axes of each space group's standard setting. Each crystal was relaxed beforehand in r²SCAN+rVV10 in VASP. The learned potential PET-MAD ranked its faces and endings, and with D3 chose the arrangement, and but for magnetic metals and some other magnets set the film's thinning and inner displacements and each slab's far face, which DFT holds as they are. r²SCAN+rVV10 in our DFT code (PAW, 480 eV, dipole correction) relaxed up to 6 Å on each side of the interface, and the same atoms of each slab alone, for up to three pairs of endings. The values are those of the pair with the highest work of separation less the cost of its two cuts, which is the potential's less what the bare slabs gain in DFT. Band edges are those of the unstrained bulk crystals in HSE06, plus any spin–orbit shift from r²SCAN in VASP, lined up by the atoms' potentials in each slab's middle, and followed to the interface along any field there.", "check_against_measurements": {"summary": "The barriers were compared with published measurements on 249 pairs, whatever face was measured and with a pair's two barriers related by its measured gap, and were 0.45 eV off for electrons and 0.53 for holes (root mean square), with the largest misses on wide gaps. Their differences between two substrates under one metal beat predicting none, though for electrons only narrowly without the gaps of over 5 eV, but those between two metals on one substrate didn't: they were 0.44 eV off against 0.38, though 70% of those measured at 0.2 eV or more had the right sign. The works were compared with those of 62 pairs, mostly from liquid drops on ceramics or glass and then raised by 28% (the median by which the solid metals' calculated surface energies exceed their liquids' measured surface tensions), and were 0.76 J/m² too high on average, most of all on nitrides, SiC and diamond, and their differences were worse than predicting none (1.04 against 0.54 J/m²). The dipole is unchecked. Where two metals' barriers were calculated to differ by 0.65 eV or more, the measured difference was typically a third of that, so a ranking of metals is the calculation's, and may not hold in real contacts. The 25 electron barriers that were calculated at 0.6 eV or less, with 1.5 eV or more for holes, were 0.5 eV too low on average. About a fifth of the library was added after this comparison: most of its magnets, ordered alloys and semimetals, every crystal of over 24 atoms, and those with Pr, Nd or a noble gas. Eleven electron barriers with those metals, seven of them Cr's, were then 0.77 eV off, or 0.43 without Cr on BN, which was 2.2 eV too low. Three more were stopped unfinished.", "properties": {"electron barrier": {"bar": "missed, with an error in a change of substrate of 0.63 eV, against a bar of 0.40 and 1.31 for predicting no change", "least_change_taken_as_resolved": "0.65 eV"}, "hole barrier": {"bar": "missed, with an error in a change of substrate of 0.80 eV, against a bar of 0.40 and 1.71 for predicting no change", "least_change_taken_as_resolved": "0.8 eV"}}, "failed": {"a barrier's change between two metals on one substrate": "an error of 0.44 eV, against a bar of 0.40 and 0.38 for predicting no change", "work of separation": "an error in a change of 1.04 J/m², against a bar of 0.45 and 0.54 for predicting no change"}}, "known_limit": "Against measurements of liquid metals on crystals with a gap, this method's works of separation did worse than predicting no change. They are those of ideal, clean faces, and can be many times the measured ones, above all on diamond, SiC and nitrides. Our DFT code often warns that a k-mesh, which is shifted off Γ, lacks the crystal's symmetry. For 107 bulk crystals with that warning, the HSE06 gaps were within 0.1 eV of VASP's. Its effect on the slabs is untested.", "warnings": ["Zn₂SnO₄ is a small ordered cell, which stands for a crystal whose mixed atoms are usually disordered. Its gap and band edges may differ from a random one's by a few tenths of an eV.", "Nothing tests how far the two crystals would react in time, or whether this interface could be grown. Other faces, endings or oxygen contents can give very different values."], "caution": "Some of these results are doubtful; see the notes after them.", "substrate": {"formula": "Zn2SnO4", "space_group": "Imma", "lattice_lengths_A": [5.984, 6.236, 8.66], "face": "(100)", "cells_in_the_ending": 1, "outer_planes_before_relaxing": "ZnSnO₂, Zn₂O₄ at 1.5 Å, Zn₂Sn₂O₄ at 3.0 Å (the cut goes through a plane of Zn₂Sn₂O₄, and leaves it partly filled, with ZnSnO₂)", "on_the_relaxed_bare_face": "each element's outermost atom lies at a depth of 0.0 Å for O, 0.7 Å for Sn and 0.9 Å for Zn", "hse06_gap_eV": 2.82, "r2scan_rvv10_gap_without_spin_orbit_coupling_eV": 1.53, "spin_orbit_coupling_included": true, "bare_ionisation_energy_eV": 7.62, "bare_electron_affinity_eV": 4.81}, "film": {"formula": "TiSi", "space_group": "Pnma", "lattice_lengths_A": [6.5, 3.627, 4.988], "face": "(110)", "cells_in_the_ending": 1, "outer_planes_before_relaxing": "Ti, Si₂ at 0.6 Å, Ti at 1.1 Å, Ti at 1.6 Å", "on_the_relaxed_bare_face": "each element's outermost atom lies at a depth of 0.0 Å for Ti and 0.1 Å for Si", "note": "The lattice lengths are the unstrained crystal's, and the bare levels the strained film's.", "bare_work_function_eV": 4.09}, "fit": "3 cells of TiSi(110) on 2 of Zn₂SnO₄(100), with [1-11] along [001], in 108.0 Å² and 320 atoms; the film is strained by +1.6% and −4.5% in the plane and +0.8% along its normal", "values": {"electron_barrier_eV": 0.05, "hole_barrier_eV": 2.76, "work_of_separation_J_per_m2": 2.33, "shortest_distance_across_A": 1.7, "interface_dipole_eV": -0.77}, "standard_errors": {"electron_barrier_eV": 0.2, "hole_barrier_eV": 0.2, "interface_dipole_eV": 0.2}, "definitions": {"electron_barrier_eV": "The substrate's conduction edge less the Fermi level.", "hole_barrier_eV": "The Fermi level less the substrate's valence edge.", "work_of_separation_J_per_m2": "The energy to part the interface into two relaxed slabs, with the film still strained.", "shortest_distance_across_A": "The shortest distance between an atom of the substrate and one of the film.", "interface_dipole_eV": "How far joining raises the film's levels against the substrate's, from where a common vacuum level puts them.", "standard_errors": "Rough allowances for tied endings, a field in a slab, charge in r²SCAN's bands or a semimetal's gap on the k-mesh. They aren't statistical, and leave out the method's own error."}, "search": ["the learned potential PET-MAD, with D3's dispersion, relaxed 96 placings of 4 pairs of endings, and has a work of separation of 2.44 J/m² for this one", "Zn₂SnO₄ ends, before relaxing and in one cell of its face, in ZnSnO₂, Zn₂O₄ at 1.5 Å, Zn₂Sn₂O₄ at 3.0 Å (the cut goes through a plane of Zn₂Sn₂O₄, and leaves it partly filled, with ZnSnO₂)", "TiSi ends, before relaxing and in one cell of its face, in Ti, Si₂ at 0.6 Å, Ti at 1.1 Å, Ti at 1.6 Å", "Zn₂SnO₄'s indices are on its ordered cell's axes, and its (100) is the (110) face of its parent spinel"], "other_endings": ["in the same DFT with TiSi ending in Si, Ti at 0.4 Å, Ti at 0.9 Å, Si₂ at 1.4 Å (the cut goes through a plane of Si₂, and leaves it partly filled, with Si), which ranks 0.40 J/m² behind: electron barrier 0.04 eV, hole barrier 2.77 eV, dipole −0.52 eV and work of separation 2.01 J/m², with a bare work function of 4.33 eV for TiSi and Si–O nearest across (its joined cell's furthest atom, of Si, moved 1.88 Å; less sure, for charge in r²SCAN's own bands, a rearranged joined cell and the start of a reaction or of mixing)", "in the same DFT with Zn₂SnO₄ ending in ZnO₂, Zn₂Sn₂O₄ at 1.5 Å, Zn₂O₄ at 3.0 Å (the cut goes through a plane of Zn₂O₄, and leaves it partly filled, with ZnO₂), which ranks 0.45 J/m² behind: electron barrier −0.11 eV, hole barrier 2.93 eV, dipole −0.36 eV and work of separation 1.75 J/m², with a bare ionisation energy of 7.37 eV for Zn₂SnO₄ and Si–O nearest across (its joined cell's furthest atom, of Zn, moved 1.35 Å; less sure, for charge in r²SCAN's own bands, a negative barrier, a rearranged joined cell and the start of a reaction or of mixing)"], "bonding": "shortest distance across 1.70 Å (Si–O, the film's atom first); contacts within 1.17 times their covalent radii and 0.7 Å of both atoms' shortest: Si–O 1.9 per nm² at 1.70–1.73 Å, Ti–O 5.6 per nm² at 1.81–2.15 Å, Si–Zn 1.9 per nm² at 2.48–2.62 Å, Ti–Zn 1.9 per nm² at 2.62 Å, Ti–Sn 1.9 per nm² at 2.77–2.80 Å, Si–Sn 1.9 per nm² at 2.87–2.90 Å", "structure": {"cell_A": [[0.0, 8.66, 0.0], [-12.472, 0.0, 0.0], [0.0, 0.0, 50.4]], "symbols": "Zn Sn O O O O Zn Zn O O Zn Zn Sn Sn O O O O O O Zn Zn O O Zn Zn Sn Sn O O O O O O Zn Zn O O Zn Zn Sn Sn O O O O O O Zn Zn O O Zn Zn Sn Sn O O O O O O Zn Zn O O Zn Zn Sn Sn O O O O O O Zn Zn O O Zn Zn Sn Sn O O O O O O Zn Zn O O Zn Zn Sn Sn O O O O O O Zn Zn O O Zn Sn O O Zn Sn O O O O Zn Zn O O Zn Zn Sn Sn O O O O O O Zn Zn O O Zn Zn Sn Sn O O O O O O Zn Zn O O Zn Zn Sn Sn O O O O O O Zn Zn O O Zn Zn Sn Sn O O O O O O Zn Zn O O Zn Zn Sn Sn O O O O O O Zn Zn O O Zn Zn Sn Sn O O O O O O Zn Zn O O Zn Zn Sn Sn O O O O O O Zn Zn O O Zn Sn O O Ti Si Si Ti Ti Si Si Ti Ti Si Si Ti Ti Si Si Ti Ti Si Si Ti Ti Si Si Ti Ti Si Si Ti Ti Si Si Ti Ti Si Si Ti Ti Si Si Ti Ti Si Si Ti Ti Si Si Ti Ti Si Si Ti Ti Si Si Ti Ti Si Si Ti Ti Si Si Ti Ti Si Si Ti Ti Si Si Ti Ti Si Si Ti Ti Si Si Ti Ti Si Si Ti Ti Si Si Ti Ti Si Si Ti Ti Si Si Ti", "substrate_atoms": 224, "positions_from_the_learned_potential_A": [[-5.5, 5.5, 7.33], [-6.1, 8.66, 7.18], [-5.57, 1.8, 6.74], [-0.2, 6.8, 6.54], [-4.58, 8.51, 8.44], [-1.48, 8.6, 8.33], [-4.59, 1.9, 8.42], [-1.61, 6.72, 8.63], [-4.72, 4.31, 8.46], [-1.52, 4.63, 8.53], [-1.55, 1.18, 9.84], [-4.68, 7.45, 10.0], [-3.1, 4.35, 9.82], [-6.27, 4.28, 9.94], [-3.05, 6.37, 9.97], [-3.2, 2.31, 9.77], [-0.06, 6.35, 9.97], [-6.12, 2.26, 9.89], [-1.59, 4.3, 11.31], [-4.65, 4.3, 11.27], [-1.56, 6.45, 11.45], [-4.66, 2.18, 11.4], [-1.56, 8.65, 11.51], [-4.67, 0.05, 11.54], [-4.68, 5.55, 12.9], [-1.56, 3.11, 12.9], [-6.24, 0.0, 12.9], [-3.12, 0.0, 12.9], [-6.13, 2.04, 12.9], [-0.11, 6.62, 12.9], [-3.22, 2.04, 12.9], [-3.01, 6.62, 12.9], [-4.68, 0.01, 14.3], [-1.56, 8.65, 14.3], [-4.68, 2.16, 14.4], [-1.56, 6.49, 14.4], [-4.68, 4.32, 14.5], [-1.56, 4.34, 14.5], [-1.56, 1.22, 15.9], [-4.68, 7.44, 15.9], [-3.12, 4.33, 15.9], [-6.24, 4.33, 15.9], [-3.01, 6.37, 15.9], [-3.22, 2.29, 15.9], [-0.11, 6.37, 15.9], [-6.13, 2.29, 15.9], [-1.56, 4.34, 17.3], [-4.68, 4.32, 17.3], [-1.56, 6.49, 17.39], [-4.68, 2.16, 17.39], [-1.56, 8.65, 17.49], [-4.68, 0.01, 17.49], [-4.68, 5.55, 18.89], [-1.56, 3.11, 18.89], [-6.24, 0.0, 18.89], [-3.12, 0.0, 18.89], [-6.13, 2.04, 18.89], [-0.11, 6.62, 18.89], [-3.22, 2.04, 18.89], [-3.01, 6.62, 18.89], [-4.68, 0.01, 20.29], [-1.56, 8.65, 20.29], [-4.68, 2.16, 20.39], [-1.56, 6.49, 20.39], [-4.68, 4.32, 20.48], [-1.56, 4.34, 20.48], [-1.56, 1.22, 21.88], [-4.68, 7.44, 21.88], [-3.12, 4.33, 21.88], [-6.24, 4.33, 21.88], [-3.01, 6.37, 21.88], [-3.22, 2.29, 21.88], [-0.11, 6.37, 21.88], [-6.13, 2.29, 21.88], [-1.56, 4.34, 23.28], [-4.68, 4.32, 23.28], [-1.56, 6.49, 23.38], [-4.68, 2.16, 23.38], [-1.56, 8.65, 23.47], [-4.68, 0.01, 23.47], [-4.68, 5.55, 24.87], [-1.56, 3.11, 24.87], [-6.24, 0.0, 24.87], [-3.12, 0.0, 24.87], [-6.13, 2.04, 24.87], [-0.11, 6.62, 24.87], [-3.22, 2.04, 24.87], [-3.01, 6.62, 24.87], [-4.67, 0.03, 26.25], [-1.56, 8.63, 26.32], [-4.66, 2.21, 26.31], [-1.54, 6.44, 26.34], [-4.63, 4.32, 26.43], [-1.54, 4.34, 26.57], [-1.54, 1.16, 27.97], [-4.65, 7.4, 27.75], [-3.12, 4.33, 27.95], [-6.2, 4.33, 27.81], [-2.98, 6.39, 27.92], [-3.16, 2.27, 27.88], [-0.11, 6.4, 28.01], [-6.17, 2.27, 27.86], [-1.57, 4.39, 29.39], [-4.72, 4.28, 29.16], [-1.59, 6.81, 29.25], [-4.65, 1.95, 29.13], [-1.56, 0.06, 29.82], [-4.73, 0.01, 29.22], [-1.48, 3.49, 31.08], [-5.91, 8.02, 30.64], [-4.31, 2.53, 31.0], [-2.08, 6.52, 31.46], [-11.74, 5.5, 7.33], [-12.33, 8.66, 7.18], [-11.8, 1.8, 6.74], [-6.43, 6.8, 6.54], [-10.82, 8.51, 8.44], [-7.72, 8.6, 8.33], [-10.82, 1.9, 8.42], [-7.84, 6.72, 8.63], [-10.96, 4.31, 8.46], [-7.75, 4.63, 8.53], [-7.79, 1.18, 9.84], [-10.92, 7.45, 10.0], [-9.34, 4.35, 9.82], [-0.04, 4.28, 9.94], [-9.28, 6.37, 9.97], [-9.44, 2.31, 9.77], [-6.3, 6.35, 9.97], [-12.35, 2.26, 9.89], [-7.83, 4.3, 11.31], [-10.89, 4.3, 11.27], [-7.79, 6.45, 11.45], [-10.9, 2.18, 11.4], [-7.8, 8.65, 11.51], [-10.91, 0.05, 11.54], [-10.91, 5.55, 12.9], [-7.79, 3.11, 12.9], [0.0, 0.0, 12.9], [-9.35, 0.0, 12.9], [-12.37, 2.04, 12.9], [-6.34, 6.62, 12.9], [-9.46, 2.04, 12.9], [-9.25, 6.62, 12.9], [-10.91, 0.01, 14.3], [-7.79, 8.65, 14.3], [-10.91, 2.16, 14.4], [-7.79, 6.49, 14.4], [-10.91, 4.32, 14.5], [-7.79, 4.34, 14.5], [-7.79, 1.22, 15.9], [-10.91, 7.44, 15.9], [-9.35, 4.33, 15.9], [0.0, 4.33, 15.9], [-9.25, 6.37, 15.9], [-9.46, 2.29, 15.9], [-6.34, 6.37, 15.9], [-12.37, 2.29, 15.9], [-7.79, 4.34, 17.3], [-10.91, 4.32, 17.3], [-7.79, 6.49, 17.39], [-10.91, 2.16, 17.39], [-7.79, 8.65, 17.49], [-10.91, 0.01, 17.49], [-10.91, 5.55, 18.89], [-7.79, 3.11, 18.89], [0.0, 0.0, 18.89], [-9.35, 0.0, 18.89], [-12.37, 2.04, 18.89], [-6.34, 6.62, 18.89], [-9.46, 2.04, 18.89], [-9.25, 6.62, 18.89], [-10.91, 0.01, 20.29], [-7.79, 8.65, 20.29], [-10.91, 2.16, 20.39], [-7.79, 6.49, 20.39], [-10.91, 4.32, 20.48], [-7.79, 4.34, 20.48], [-7.79, 1.22, 21.88], [-10.91, 7.44, 21.88], [-9.35, 4.33, 21.88], [0.0, 4.33, 21.88], [-9.25, 6.37, 21.88], [-9.46, 2.29, 21.88], [-6.34, 6.37, 21.88], [-12.37, 2.29, 21.88], [-7.79, 4.34, 23.28], [-10.91, 4.32, 23.28], [-7.79, 6.49, 23.38], [-10.91, 2.16, 23.38], [-7.79, 8.65, 23.47], [-10.91, 0.01, 23.47], [-10.91, 5.55, 24.87], [-7.79, 3.11, 24.87], [0.0, 0.0, 24.87], [-9.35, 0.0, 24.87], [-12.37, 2.04, 24.87], [-6.34, 6.62, 24.87], [-9.46, 2.04, 24.87], [-9.25, 6.62, 24.87], [-10.93, 0.02, 26.27], [-7.79, 8.62, 26.28], [-10.94, 2.17, 26.35], [-7.8, 6.46, 26.29], [-10.99, 4.31, 26.47], [-7.79, 4.35, 26.43], [-7.78, 1.16, 27.86], [-10.92, 7.5, 27.91], [-9.4, 4.32, 27.79], [-12.46, 4.33, 27.99], [-9.31, 6.36, 27.75], [-9.41, 2.27, 27.81], [-6.36, 6.39, 27.87], [-12.39, 2.26, 27.99], [-7.81, 4.4, 29.13], [-10.87, 4.19, 29.27], [-7.91, 6.59, 29.12], [-10.83, 2.05, 29.27], [-7.73, 8.6, 29.56], [-10.72, 0.09, 29.39], [-7.87, 3.13, 30.53], [-9.42, 8.62, 30.88], [-9.52, 2.15, 30.9], [-9.15, 6.44, 30.66], [-11.64, 1.35, 43.86], [-1.66, 2.21, 43.78], [-1.77, 6.15, 43.59], [-0.17, 4.17, 42.94], [-12.11, 7.12, 42.46], [-2.09, 8.12, 42.37], [-10.72, 0.4, 41.79], [-0.67, 1.28, 41.41], [-10.54, 2.77, 40.97], [-0.46, 3.61, 40.51], [-0.81, 7.55, 40.27], [-3.29, 8.48, 39.88], [-11.11, 8.51, 39.34], [-1.17, 0.8, 38.95], [-9.75, 1.84, 38.69], [-12.17, 2.68, 38.28], [-1.23, 7.03, 37.78], [-3.62, 7.89, 37.4], [-12.24, 0.26, 37.09], [-2.28, 1.2, 36.68], [-10.11, 1.25, 36.21], [-0.13, 2.19, 35.79], [-0.44, 6.12, 35.5], [-2.84, 6.94, 35.13], [-0.2, 8.45, 34.62], [-2.6, 0.58, 34.19], [-11.28, 1.7, 33.78], [-1.3, 2.61, 33.56], [-0.79, 5.68, 33.01], [-11.69, 3.67, 32.48], [-11.74, 7.68, 32.31], [-1.7, 8.49, 31.61], [-3.33, 4.23, 43.86], [-5.82, 5.09, 43.78], [-5.93, 0.37, 43.59], [-4.32, 7.06, 42.94], [-3.8, 1.35, 42.46], [-6.25, 2.35, 42.37], [-2.41, 3.29, 41.79], [-4.82, 4.17, 41.41], [-2.23, 5.65, 40.97], [-4.62, 6.49, 40.51], [-4.96, 1.77, 40.27], [-7.45, 2.7, 39.88], [-2.79, 2.73, 39.34], [-5.32, 3.68, 38.95], [-1.44, 4.72, 38.69], [-3.85, 5.57, 38.28], [-5.39, 1.26, 37.78], [-7.8, 2.13, 37.39], [-3.92, 3.14, 37.08], [-6.45, 4.09, 36.69], [-1.78, 4.14, 36.18], [-4.28, 5.05, 35.79], [-4.55, 0.33, 35.55], [-6.98, 1.18, 35.17], [-4.35, 2.62, 34.61], [-6.85, 3.51, 34.26], [-2.98, 4.51, 33.73], [-5.46, 5.46, 33.62], [-4.92, 8.45, 33.16], [-3.42, 6.5, 32.56], [-3.37, 1.74, 32.19], [-5.78, 2.69, 32.14], [-7.49, 7.12, 43.86], [-9.97, 7.98, 43.78], [-10.09, 3.26, 43.59], [-8.48, 1.28, 42.94], [-7.95, 4.23, 42.46], [-10.4, 5.23, 42.37], [-6.56, 6.17, 41.79], [-8.98, 7.06, 41.41], [-6.38, 8.54, 40.97], [-8.77, 0.72, 40.51], [-9.12, 4.66, 40.27], [-11.61, 5.59, 39.88], [-6.95, 5.62, 39.34], [-9.48, 6.57, 38.95], [-5.59, 7.61, 38.69], [-8.01, 8.46, 38.28], [-9.54, 4.15, 37.78], [-11.95, 5.01, 37.38], [-8.08, 6.03, 37.09], [-10.61, 6.98, 36.67], [-5.93, 7.02, 36.21], [-8.44, 7.97, 35.82], [-8.81, 3.21, 35.49], [-11.2, 4.09, 35.09], [-8.58, 5.55, 34.62], [-10.97, 6.43, 34.18], [-7.12, 7.41, 33.87], [-9.59, 8.43, 33.65], [-9.16, 2.71, 32.83], [-7.36, 0.79, 32.68], [-7.54, 4.76, 32.36], [-10.12, 5.56, 31.9]], "relaxed_positions_A": [[-5.5, 5.5, 7.33], [-6.1, 8.66, 7.18], [-5.57, 1.8, 6.74], [-0.2, 6.8, 6.54], [-4.58, 8.51, 8.44], [-1.48, 8.6, 8.33], [-4.59, 1.9, 8.42], [-1.61, 6.72, 8.63], [-4.72, 4.31, 8.46], [-1.52, 4.63, 8.53], [-1.55, 1.18, 9.84], [-4.68, 7.45, 10.0], [-3.1, 4.35, 9.82], [-6.27, 4.28, 9.94], [-3.05, 6.37, 9.97], [-3.2, 2.31, 9.77], [-0.06, 6.35, 9.97], [-6.12, 2.26, 9.89], [-1.59, 4.3, 11.31], [-4.65, 4.3, 11.27], [-1.56, 6.45, 11.45], [-4.66, 2.18, 11.4], [-1.56, 8.65, 11.51], [-4.67, 0.05, 11.54], [-4.68, 5.55, 12.9], [-1.56, 3.11, 12.9], [-6.24, 0.0, 12.9], [-3.12, 0.0, 12.9], [-6.13, 2.04, 12.9], [-0.11, 6.62, 12.9], [-3.22, 2.04, 12.9], [-3.01, 6.62, 12.9], [-4.68, 0.01, 14.3], [-1.56, 8.65, 14.3], [-4.68, 2.16, 14.4], [-1.56, 6.49, 14.4], [-4.68, 4.32, 14.5], [-1.56, 4.34, 14.5], [-1.56, 1.22, 15.9], [-4.68, 7.44, 15.9], [-3.12, 4.33, 15.9], [-6.24, 4.33, 15.9], [-3.01, 6.37, 15.9], [-3.22, 2.29, 15.9], [-0.11, 6.37, 15.9], [-6.13, 2.29, 15.9], [-1.56, 4.34, 17.3], [-4.68, 4.32, 17.3], [-1.56, 6.49, 17.39], [-4.68, 2.16, 17.39], [-1.56, 8.65, 17.49], [-4.68, 0.01, 17.49], [-4.68, 5.55, 18.89], [-1.56, 3.11, 18.89], [-6.24, 0.0, 18.89], [-3.12, 0.0, 18.89], [-6.13, 2.04, 18.89], [-0.11, 6.62, 18.89], [-3.22, 2.04, 18.89], [-3.01, 6.62, 18.89], [-4.68, 0.01, 20.29], [-1.56, 8.65, 20.29], [-4.68, 2.16, 20.39], [-1.56, 6.49, 20.39], [-4.68, 4.32, 20.48], [-1.56, 4.34, 20.48], [-1.56, 1.22, 21.88], [-4.68, 7.44, 21.88], [-3.12, 4.33, 21.88], [-6.24, 4.33, 21.88], [-3.01, 6.37, 21.88], [-3.22, 2.29, 21.88], [-0.11, 6.37, 21.88], [-6.13, 2.29, 21.88], [-1.56, 4.34, 23.28], [-4.68, 4.32, 23.28], [-1.56, 6.49, 23.38], [-4.68, 2.16, 23.38], [-1.56, 8.65, 23.47], [-4.68, 0.01, 23.47], [-4.68, 5.55, 24.87], [-1.56, 3.11, 24.87], [-6.24, 0.0, 24.87], [-3.12, 0.0, 24.87], [-6.13, 2.04, 24.87], [-0.11, 6.62, 24.87], [-3.22, 2.04, 24.87], [-3.01, 6.62, 24.87], [-4.67, 0.02, 26.24], [-1.56, 8.63, 26.31], [-4.66, 2.2, 26.33], [-1.54, 6.45, 26.36], [-4.63, 4.32, 26.43], [-1.55, 4.34, 26.55], [-1.54, 1.12, 28.02], [-4.65, 7.41, 27.75], [-3.12, 4.32, 27.94], [-6.21, 4.32, 27.81], [-2.98, 6.38, 27.92], [-3.15, 2.26, 27.88], [-0.12, 6.39, 28.0], [-6.16, 2.27, 27.84], [-1.57, 4.38, 29.38], [-4.72, 4.26, 29.15], [-1.6, 6.77, 29.28], [-4.65, 1.96, 29.14], [-1.58, 0.03, 29.82], [-4.74, 0.02, 29.2], [-1.44, 3.54, 31.12], [-5.92, 8.0, 30.62], [-4.29, 2.53, 31.01], [-2.06, 6.46, 31.45], [-11.74, 5.5, 7.33], [-12.33, 8.66, 7.18], [-11.8, 1.8, 6.74], [-6.43, 6.8, 6.54], [-10.82, 8.51, 8.44], [-7.72, 8.6, 8.33], [-10.82, 1.9, 8.42], [-7.84, 6.72, 8.63], [-10.96, 4.31, 8.46], [-7.75, 4.63, 8.53], [-7.79, 1.18, 9.84], [-10.92, 7.45, 10.0], [-9.34, 4.35, 9.82], [-0.04, 4.28, 9.94], [-9.28, 6.37, 9.97], [-9.44, 2.31, 9.77], [-6.3, 6.35, 9.97], [-12.35, 2.26, 9.89], [-7.83, 4.3, 11.31], [-10.89, 4.3, 11.27], [-7.79, 6.45, 11.45], [-10.9, 2.18, 11.4], [-7.8, 8.65, 11.51], [-10.91, 0.05, 11.54], [-10.91, 5.55, 12.9], [-7.79, 3.11, 12.9], [0.0, 0.0, 12.9], [-9.35, 0.0, 12.9], [-12.37, 2.04, 12.9], [-6.34, 6.62, 12.9], [-9.46, 2.04, 12.9], [-9.25, 6.62, 12.9], [-10.91, 0.01, 14.3], [-7.79, 8.65, 14.3], [-10.91, 2.16, 14.4], [-7.79, 6.49, 14.4], [-10.91, 4.32, 14.5], [-7.79, 4.34, 14.5], [-7.79, 1.22, 15.9], [-10.91, 7.44, 15.9], [-9.35, 4.33, 15.9], [0.0, 4.33, 15.9], [-9.25, 6.37, 15.9], [-9.46, 2.29, 15.9], [-6.34, 6.37, 15.9], [-12.37, 2.29, 15.9], [-7.79, 4.34, 17.3], [-10.91, 4.32, 17.3], [-7.79, 6.49, 17.39], [-10.91, 2.16, 17.39], [-7.79, 8.65, 17.49], [-10.91, 0.01, 17.49], [-10.91, 5.55, 18.89], [-7.79, 3.11, 18.89], [0.0, 0.0, 18.89], [-9.35, 0.0, 18.89], [-12.37, 2.04, 18.89], [-6.34, 6.62, 18.89], [-9.46, 2.04, 18.89], [-9.25, 6.62, 18.89], [-10.91, 0.01, 20.29], [-7.79, 8.65, 20.29], [-10.91, 2.16, 20.39], [-7.79, 6.49, 20.39], [-10.91, 4.32, 20.48], [-7.79, 4.34, 20.48], [-7.79, 1.22, 21.88], [-10.91, 7.44, 21.88], [-9.35, 4.33, 21.88], [0.0, 4.33, 21.88], [-9.25, 6.37, 21.88], [-9.46, 2.29, 21.88], [-6.34, 6.37, 21.88], [-12.37, 2.29, 21.88], [-7.79, 4.34, 23.28], [-10.91, 4.32, 23.28], [-7.79, 6.49, 23.38], [-10.91, 2.16, 23.38], [-7.79, 8.65, 23.47], [-10.91, 0.01, 23.47], [-10.91, 5.55, 24.87], [-7.79, 3.11, 24.87], [0.0, 0.0, 24.87], [-9.35, 0.0, 24.87], [-12.37, 2.04, 24.87], [-6.34, 6.62, 24.87], [-9.46, 2.04, 24.87], [-9.25, 6.62, 24.87], [-10.93, 0.01, 26.26], [-7.79, 8.62, 26.27], [-10.95, 2.15, 26.37], [-7.8, 6.45, 26.29], [-11.0, 4.29, 26.44], [-7.78, 4.35, 26.42], [-7.78, 1.14, 27.87], [-10.93, 7.49, 27.93], [-9.4, 4.3, 27.77], [-12.47, 4.32, 27.98], [-9.32, 6.34, 27.72], [-9.4, 2.26, 27.79], [-6.36, 6.38, 27.86], [-12.4, 2.25, 27.97], [-7.82, 4.38, 29.11], [-10.87, 4.18, 29.22], [-7.93, 6.58, 29.11], [-10.84, 2.05, 29.27], [-7.72, 8.59, 29.54], [-10.72, 0.08, 29.38], [-7.94, 3.16, 30.56], [-9.4, 8.64, 30.87], [-9.55, 2.13, 30.86], [-9.18, 6.45, 30.62], [-11.66, 1.34, 43.89], [-1.68, 2.2, 43.81], [-1.79, 6.14, 43.62], [-0.19, 4.16, 42.97], [-12.13, 7.11, 42.49], [-2.11, 8.11, 42.4], [-10.74, 0.39, 41.82], [-0.68, 1.28, 41.44], [-10.56, 2.76, 41.0], [-0.48, 3.6, 40.55], [-0.82, 7.54, 40.3], [-3.31, 8.47, 39.91], [-11.12, 8.5, 39.37], [-1.18, 0.79, 38.98], [-9.77, 1.83, 38.72], [-12.18, 2.67, 38.31], [-1.25, 7.03, 37.81], [-3.64, 7.89, 37.41], [-12.25, 0.28, 37.12], [-2.28, 1.22, 36.69], [-10.1, 1.25, 36.21], [-0.12, 2.2, 35.8], [-0.44, 6.13, 35.53], [-2.83, 6.96, 35.12], [-0.21, 8.47, 34.63], [-2.6, 0.6, 34.18], [-11.29, 1.71, 33.76], [-1.3, 2.66, 33.58], [-0.78, 5.72, 33.0], [-11.68, 3.7, 32.49], [-11.73, 7.73, 32.35], [-1.75, 8.48, 31.62], [-3.35, 4.22, 43.89], [-5.83, 5.08, 43.81], [-5.95, 0.37, 43.62], [-4.34, 7.05, 42.97], [-3.81, 1.34, 42.49], [-6.26, 2.34, 42.4], [-2.42, 3.28, 41.82], [-4.84, 4.16, 41.44], [-2.24, 5.65, 41.0], [-4.63, 6.49, 40.55], [-4.98, 1.76, 40.3], [-7.47, 2.69, 39.91], [-2.81, 2.73, 39.37], [-5.34, 3.67, 38.98], [-1.45, 4.72, 38.72], [-3.87, 5.56, 38.31], [-5.4, 1.25, 37.81], [-7.82, 2.13, 37.41], [-3.93, 3.15, 37.11], [-6.46, 4.11, 36.71], [-1.78, 4.14, 36.19], [-4.27, 5.06, 35.8], [-4.55, 0.35, 35.56], [-6.97, 1.21, 35.19], [-4.36, 2.64, 34.59], [-6.84, 3.55, 34.26], [-2.98, 4.55, 33.74], [-5.45, 5.54, 33.63], [-4.89, 8.47, 33.14], [-3.43, 6.52, 32.5], [-3.32, 1.82, 32.22], [-5.78, 2.77, 32.12], [-7.5, 7.11, 43.89], [-9.99, 7.97, 43.81], [-10.1, 3.25, 43.62], [-8.5, 1.27, 42.97], [-7.97, 4.22, 42.49], [-10.42, 5.22, 42.4], [-6.58, 6.17, 41.82], [-9.0, 7.05, 41.44], [-6.4, 8.53, 41.0], [-8.79, 0.71, 40.55], [-9.14, 4.65, 40.3], [-11.63, 5.58, 39.91], [-6.97, 5.61, 39.37], [-9.5, 6.56, 38.98], [-5.61, 7.6, 38.72], [-8.03, 8.45, 38.31], [-9.56, 4.14, 37.81], [-11.97, 5.01, 37.4], [-8.09, 6.04, 37.11], [-10.61, 7.0, 36.69], [-5.93, 7.03, 36.22], [-8.43, 7.98, 35.84], [-8.79, 3.23, 35.5], [-11.18, 4.12, 35.1], [-8.57, 5.59, 34.62], [-10.97, 6.47, 34.2], [-7.1, 7.46, 33.87], [-9.57, 8.47, 33.66], [-9.15, 2.73, 32.84], [-7.36, 0.84, 32.68], [-7.54, 4.8, 32.38], [-10.1, 5.62, 31.93]], "largest_force_eV_per_A": 0.074}, "notes_on_the_results": {"warnings": ["Zn₂SnO₄'s bare levels, and so the dipole, are those of its partly filled plane, and may be far from a real surface's. So may the line-up, where the crystals hardly bond.", "The Fermi level has reached r²SCAN's own conduction band, whose carriers hold it back, so the barriers are less sure. The edges are read just behind the relaxed atoms.", "The joined cell has rearranged, moving an atom of Sn in Zn₂SnO₄ by 2.9 Å, and another search could end elsewhere.", "The crystals have begun to react or mix, and the values include that. These atoms have lost at least half of their shortest bonds to their own crystal, and are bonded to the other: 1 Zn of Zn₂SnO₄ (from O to Ti), 1 Sn of Zn₂SnO₄ (from O to Ti), 1 O of Zn₂SnO₄ (from Zn to Si) and 1 O of Zn₂SnO₄ (from Sn to Si)."]}, "run_times": ["structure search with the learned potential PET-MAD and D3 (320 atoms): 3,043 s on 16 vCPUs (AMD EPYC).", "r²SCAN+rVV10 potentials and edges of a bulk crystal in our DFT code (14 atoms): 10 s on 16 vCPUs (AMD EPYC).", "HSE06 band edges of a bulk crystal in our DFT code (14 atoms): 15 s on 16 vCPUs (AMD EPYC).", "r²SCAN+rVV10 relaxation of a slab in our DFT code, 7 runs (96 to 320 atoms): 80 to 1,331 s each on 16 vCPUs (AMD EPYC).", "r²SCAN+rVV10 single point of a slab in our DFT code, 3 runs (320 atoms): 318 to 323 s each on 60 vCPUs (Intel Xeon).", "r²SCAN+rVV10 single point of a slab in our DFT code, 4 runs (96 to 224 atoms): 44 to 279 s each on 16 vCPUs (AMD EPYC)."]}